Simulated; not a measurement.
{"title": "Diffusion of He through Mo₂C, as an interstitial", "series": ["He in conducting carbides, between the sites", "Light impurities in Mo₂C, between the sites"], "method": "Plane-wave PAW DFT in VASP 6.6.1, in a neutral periodic cell of the ideal crystal, of fixed size, with no spin–orbit coupling. The supercells have no spin, though PBEsol tested the guest's main structures for a moment. The learned potentials PET-MAD-S 1.6 and PET-OMAD-S 1.0 proposed structures and shaped the optimiser's steps, and give none of the values. r²SCAN relaxed them with quicker settings: a coarse 2×2×2 k-mesh, a smearing of 0.2 eV, a cutoff of 400 eV, and softer PAW datasets, some with fewer semicore shells. Those also gave the guest's force constants, by central differences with the host held still. Its final energies are single points at 500 eV, with the recommended or harder datasets, on a 5×5×4 mesh in the coarse mesh's density (Harris's energy), extrapolated from a smearing of 0.1 eV to none. For those each structure was given any symmetry that it had within 0.1 Å, and stretched to those datasets' lattice, which was relaxed at 800 eV. r²SCAN+rVV10, PBEsol and RPBE gave single points at those structures on the coarse mesh, stretched to each one's own lattice (for r²SCAN+rVV10 only to first order, by the pressure), and take r²SCAN's correction for the mesh and its force constants. Each relaxed its own gases and elements.", "search": "Between them the potentials found 21 forms and tried 143 paths. r²SCAN's runs on those that could matter numbered 24 for single points, 6 for relaxations and 14 for searches for saddles. Each new saddle that converged was followed down to its ends. Twenty random cases were searched again, harder and from another seed but with the same potentials. They gave no path that was over 0.02 eV (1%) lower. The guest may push out a host atom that stays near, but the crystal has no other defect. In a real film, grain boundaries are often much faster than the lattice.", "definitions": "A migration barrier is the highest saddle of the lowest path found on which the guest can travel without end in those directions, over its lowest form. Directions are on the conventional cell's three axes. The diffusivity is a lone interstitial's, from harmonic transition-state theory for each hop found, summed over the crystal's network of them. It counts only the guest's own vibrations, and leaves out the host's, tunnelling, recrossing, expansion, melting and changes of phase. The theory fails where a barrier is under a few kT, and an error of 0.1 eV is 0.75 decades at 400 °C. The activation energy and D₀ are those of the tangent to ln D against 1/kT. The permeability is the interstitials' steady flux times a film's thickness, with 1 bar of each named gas on one side and no guest on the other. It assumes a dilute solution, surfaces in equilibrium with the gases, and that no compound of the guest forms, so under a reactive gas it's only a coefficient, to be scaled down to the guest's real activity. A relaxation volume is the defect's swelling of the crystal at a fixed shape: the rise in the cell's pressure times its volume, over the bulk modulus for an even scaling of the perfect crystal. A free crystal's can differ much where the crystal is anisotropic or its atoms shift under pressure, and a small one even in sign. The strain energy is roughly what the even swelling would release, and hasn't been taken off.", "known_errors": "We found no sound measurement for this sort of guest and host, so these values are unchecked. In tests, a still finer mesh moved barriers by up to 0.04 eV (3%) in eight cases, harder datasets at 600 eV by up to 0.01 eV (1%) in six, and a self-consistent density by as much in five. The fine mesh's own correction can be 0.2 eV (about 10%), so the path that the coarse one chose may not be quite the lowest. The cell's size wasn't tested. Relaxation volumes come from the coarse mesh, and were up to 12% off for five interstitials, and probably about 20% for copper's vacancy, though one doubtful test gave 50%. A hop that seemed to lie well under the highest had only one single point, which can miss its top.", "host": {"name": "Mo₂C", "structure": "anti-α-PbO₂ type", "space_group": "Pbcn (60)", "r²SCAN lattice constants, Å": [4.728, 6.056, 5.215], "r²SCAN bulk modulus, under a uniform stretch with no relaxation, GPa": 315, "supercell": "144 sites, about 12 Å or more from their images", "formation energy, eV per atom": {"r²SCAN": -0.17, "r²SCAN+rVV10": -0.17, "PBEsol": -0.2, "RPBE": -0.18}, "r²SCAN mean Bader charges, e": {"Mo": 0.77, "C": -1.54}}, "traps": "In r²SCAN, the C vacancy binds this guest by 0.24 eV. In r²SCAN, the Mo vacancy binds this guest by 2.82 eV. With vacancies in equilibrium, r²SCAN has at most about 10^-2 of the guests as interstitials at 400 °C. So a measured diffusivity would be that much lower, unless the guest moves faster with vacancies, which wasn't calculated. Such traps lower the effective diffusivity, but not the steady permeation by interstitials.", "values": {"migration barrier along [0 0 1], eV": {"static": {"r²SCAN": 0.36, "r²SCAN+rVV10": 0.39, "PBEsol": 0.35, "RPBE": 0.32}, "with zero-point energies": {"r²SCAN": 0.33, "r²SCAN+rVV10": 0.36, "PBEsol": 0.32, "RPBE": 0.29}}, "migration barrier in all three dimensions, eV": {"static": {"r²SCAN": 1.16, "r²SCAN+rVV10": 1.17, "PBEsol": 1.1, "RPBE": 1.11}, "with zero-point energies": {"r²SCAN": 1.15, "r²SCAN+rVV10": 1.16, "PBEsol": 1.09, "RPBE": 1.11}}, "agreement": "r²SCAN, r²SCAN+rVV10, PBEsol and RPBE put the lowest static barrier from 0.32 to 0.39 eV, a spread of 19% of r²SCAN's value.", "diffusivity in the fastest direction": {"direction, in r²SCAN at 400 °C": "along [0 0 1]", "log₁₀ D, with D in m²/s": {"100 °C": {"r²SCAN": -11.0, "r²SCAN+rVV10": -11.3, "PBEsol": -10.8, "RPBE": -10.5}, "400 °C": {"r²SCAN": -8.9, "r²SCAN+rVV10": -9.1, "PBEsol": -8.9, "RPBE": -8.7}, "800 °C": {"r²SCAN": -8.0, "r²SCAN+rVV10": -8.1, "PBEsol": -8.0, "RPBE": -7.8}}, "activation energy at 400 °C, eV": {"r²SCAN": 0.34, "r²SCAN+rVV10": 0.37, "PBEsol": 0.33, "RPBE": 0.3}, "log₁₀ D₀ at 400 °C, with D₀ in m²/s": {"r²SCAN": -6.4, "r²SCAN+rVV10": -6.4, "PBEsol": -6.4, "RPBE": -6.4}}, "diffusivity in the slowest direction": {"direction, in r²SCAN at 400 °C": "along [1 0 0]", "log₁₀ D, with D in m²/s": {"100 °C": {"r²SCAN": -22.1, "r²SCAN+rVV10": -22.2, "PBEsol": -21.3, "RPBE": -21.4}, "400 °C": {"r²SCAN": -15.0, "r²SCAN+rVV10": -15.1, "PBEsol": -14.6, "RPBE": -14.7}, "800 °C": {"r²SCAN": -11.8, "r²SCAN+rVV10": -11.9, "PBEsol": -11.6, "RPBE": -11.6}}, "activation energy at 400 °C, eV": {"r²SCAN": 1.16, "r²SCAN+rVV10": 1.17, "PBEsol": 1.1, "RPBE": 1.11}, "log₁₀ D₀ at 400 °C, with D₀ in m²/s": {"r²SCAN": -6.4, "r²SCAN+rVV10": -6.4, "PBEsol": -6.4, "RPBE": -6.4}}, "log₁₀ of the permeability in the fastest direction, in atoms m⁻¹ s⁻¹": {"under He": {"100 °C": {"r²SCAN": -46.1, "r²SCAN+rVV10": -46.5, "PBEsol": -45.8, "RPBE": -48.3}, "400 °C": {"r²SCAN": -18.4, "r²SCAN+rVV10": -18.6, "PBEsol": -18.2, "RPBE": -19.6}, "800 °C": {"r²SCAN": -5.5, "r²SCAN+rVV10": -5.6, "PBEsol": -5.4, "RPBE": -6.3}}}}, "the lowest form, in r²SCAN": {"form": "The guest lies 1.69 Å from the nearest site, which is one of Mo.", "guest's nearest atoms' distances, Å": {"Mo": [1.93, 2.02, 2.23], "C": [2.33, 2.4, 2.45, 2.47]}, "guest's Bader charge, e": -0.12, "guest's Bader volume, Å³": 3.8, "quanta of the guest's vibrations, meV": [50, 67, 78], "relaxation volume, Å³": 5.2, "strain energy of the fixed cell, eV": 0.01, "atoms around the guest (x y z from it, Å)": "Mo 1.15 -0.60 -1.42; Mo -1.51 1.19 -0.60; Mo 1.29 1.10 1.45; C 2.23 -0.55 0.41; C -0.10 0.97 -2.19; C -0.07 2.42 0.41; C -2.38 -0.53 0.39; Mo -1.33 -2.16 -0.47; Mo -1.28 -0.59 2.19; Mo 1.10 -2.08 1.30; Mo 1.09 2.44 -1.31; C -0.10 0.96 3.02; Mo -1.25 -0.57 -3.09; Mo -1.27 2.44 2.12"}, "the highest saddle for travel along [0 0 1], in r²SCAN": {"on a hop in which": "the guest moves 1.88 Å", "form": "The guest lies 1.42 Å from the nearest site, which is one of Mo.", "guest's nearest atoms' distances, Å": {"Mo": [1.81, 1.95, 2.31]}, "guest's Bader charge, e": -0.13, "guest's Bader volume, Å³": 4.0, "quanta of the guest's vibrations across the path, meV": [48, 94], "relaxation volume, Å³": 7.1, "strain energy of the fixed cell, eV": 0.03, "atoms around the guest (x y z from it, Å)": "Mo -1.21 0.87 -1.03; Mo 1.61 -1.11 0.04; Mo -0.99 -0.92 1.87; C -2.15 0.59 0.87; C 0.14 -2.41 0.86; Mo 1.45 2.23 -0.05; C 2.53 0.60 0.85; C 0.27 2.19 -1.77; Mo -1.04 -2.51 -0.85; C -2.15 -0.90 -1.75; Mo -1.02 2.15 1.74; Mo 1.37 0.60 2.58; Mo 1.35 0.60 -2.66; C 2.59 -0.87 -1.78; Mo -3.34 -0.90 -0.02"}, "the highest saddle for travel in all three dimensions, in r²SCAN": {"on a hop in which": "the guest moves 2.53 Å", "form": "The guest lies 1.61 Å from the nearest site, which is one of Mo.", "guest's nearest atoms' distances, Å": {"Mo": [1.81, 1.98, 2.06], "C": [2.07, 2.09, 2.17]}, "guest's Bader charge, e": -0.14, "guest's Bader volume, Å³": 3.4, "quanta of the guest's vibrations across the path, meV": [76, 107], "relaxation volume, Å³": 6.2, "strain energy of the fixed cell, eV": 0.02, "atoms around the guest (x y z from it, Å)": "Mo 0.01 1.56 0.92; Mo 0.16 -0.23 -1.96; Mo -0.03 -1.84 0.92; C 1.26 1.37 -0.89; C -1.17 -0.17 1.73; C -1.12 -1.63 -0.89; Mo -2.44 -0.26 0.05; Mo 2.51 -0.10 -0.05; Mo 0.04 2.82 -1.77; Mo 0.07 -0.18 3.41"}, "path": {"about": "These hops can be repeated without end, with any steps between forms that differ by under 0.35 Å, which are taken to have no barrier and aren't listed. Energies here are r²SCAN's with the quicker settings, which can be 0.1 eV or more off, over form A, which is the lowest. A form with no energy wasn't fully relaxed in DFT, and its shape may be a learned potential's.", "forms": {"A": {"energy, eV": 0.0, "form": "The guest lies 1.69 Å from the nearest site, which is one of Mo.", "guest's nearest atoms' distances, Å": {"Mo": [1.93, 2.02, 2.23], "C": [2.33, 2.4, 2.45, 2.47]}}, "B": {"energy, eV": null, "form": "The guest lies 1.3 Å from the nearest site, which is one of Mo.", "guest's nearest atoms' distances, Å": {"Mo": [1.76, 2.02]}}}, "hops": [{"from": "A", "to": "A", "in which": "the guest moves 0.84 Å", "top, eV": 0.03}, {"from": "A", "to": "B", "in which": "the guest moves 1.43 Å", "top, eV": 0.31}, {"from": "B", "to": "A", "in which": "the guest moves 1.88 Å", "top, eV": 0.34}]}, "run_times": ["a perfect crystal, relaxed in r²SCAN in VASP, 4 runs (1 to 12 atoms): 68 to 1,461 s each on 32 vCPUs (AMD EPYC, Intel Xeon).", "a perfect crystal, relaxed in PBEsol in VASP, 3 runs (1 to 12 atoms): 40 to 819 s each on 32 vCPUs (AMD EPYC).", "a perfect crystal, relaxed in RPBE in VASP, 3 runs (1 to 12 atoms): 35 to 902 s each on 32 vCPUs (AMD EPYC, Intel Xeon).", "a perfect crystal, relaxed in r²SCAN+rVV10 in VASP, 3 runs (1 to 12 atoms): 50 to 835 s each on 32 vCPUs (AMD EPYC, Intel Xeon).", "a reference gas, relaxed in r²SCAN in VASP, with its vibrations (1 atoms): 48 s on 16 vCPUs (AMD EPYC).", "a reference gas, relaxed in PBEsol in VASP, with its vibrations (1 atoms): 33 s on 16 vCPUs (AMD EPYC).", "a reference gas, relaxed in RPBE in VASP, with its vibrations (1 atoms): 43 s on 16 vCPUs (AMD EPYC).", "a reference gas, relaxed in r²SCAN+rVV10 in VASP, with its vibrations (1 atoms): 65 s on 16 vCPUs (AMD EPYC).", "single points in r²SCAN and r²SCAN+rVV10 in VASP, with Bader charges by critic2, and r²SCAN's levels on the fine mesh, 7 runs (144 to 145 atoms): 6,615 to 18,674 s each on 32 vCPUs (AMD EPYC, Intel Xeon).", "a PBEsol single point in VASP, on the coarse mesh, 7 runs (144 to 145 atoms): 1,080 to 2,034 s each on 16 vCPUs (AMD EPYC, Intel Xeon).", "a RPBE single point in VASP, on the coarse mesh, 7 runs (144 to 145 atoms): 1,718 to 3,240 s each on 16 vCPUs (AMD EPYC, Intel Xeon).", "a search for forms and paths with the learned potential PET-MAD-S 1.6, which only proposes structures (145 atoms): 3,439 s on 8 vCPUs (AMD EPYC).", "a search for forms and paths with the learned potential PET-OMAD-S 1.0, which only proposes structures (145 atoms): 2,378 s on 8 vCPUs (AMD EPYC).", "the choice of the next runs, with any further paths from the learned potential PET-MAD-S 1.6, 8 runs: 2 to 134 s each on 4 vCPUs (AMD EPYC, Intel Xeon).", "a r²SCAN single point in VASP, to screen a proposed structure, 24 runs (145 atoms): 1,112 to 2,696 s each on 16 vCPUs (AMD EPYC, Intel Xeon).", "a r²SCAN relaxation in VASP, with the guest's force constants, 6 runs (145 atoms): 5,080 to 7,630 s each on 32 vCPUs (AMD EPYC, Intel Xeon).", "a r²SCAN search for a saddle in VASP, with the guest's force constants and a descent to its ends, 10 runs (145 atoms): 3,786 to 13,468 s each on 32 vCPUs (AMD EPYC, Intel Xeon).", "a r²SCAN search for a saddle in VASP, from an elastic band, with the guest's force constants and a descent to its ends, 4 runs (145 atoms): 6,873 to 24,726 s each on 32 vCPUs (AMD EPYC, Intel Xeon).", "PBEsol single points in VASP, with and without spin, 2 runs (145 atoms): 3,186 to 4,703 s each on 16 vCPUs (AMD EPYC)."]}